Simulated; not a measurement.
{"material": "C2/m Nb₂Se(100) on R-3c InBO₃(10-11)", "family": "metals on semiconductors and insulators", "design": {"substrate": "InBO3", "film": "Nb2Se", "fit": 1}, "method": "One abrupt interface between two stoichiometric slabs in vacuum, at 0 K, with the film strained to the substrate. Indices are on the axes of each space group's standard setting. Each crystal was relaxed beforehand in r²SCAN+rVV10 in VASP. The learned potential PET-MAD ranked its faces and endings, and with D3 chose the arrangement, and but for magnetic metals and some other magnets set the film's thinning and inner displacements and each slab's far face, which DFT holds as they are. r²SCAN+rVV10 in our DFT code (PAW, 480 eV, dipole correction) relaxed up to 6 Å on each side of the interface, and the same atoms of each slab alone, for up to three pairs of endings. The values are those of the pair with the highest work of separation less the cost of its two cuts, which is the potential's less what the bare slabs gain in DFT. Band edges are those of the unstrained bulk crystals in HSE06, plus any spin–orbit shift from r²SCAN in VASP, lined up by the atoms' potentials in each slab's middle, and followed to the interface along any field there.", "check_against_measurements": {"summary": "The barriers were compared with published measurements on 249 pairs, whatever face was measured and with a pair's two barriers related by its measured gap, and were 0.45 eV off for electrons and 0.53 for holes (root mean square), with the largest misses on wide gaps. Their differences between two substrates under one metal beat predicting none, though for electrons only narrowly without the gaps of over 5 eV, but those between two metals on one substrate didn't: they were 0.44 eV off against 0.38, though 70% of those measured at 0.2 eV or more had the right sign. The works were compared with those of 62 pairs, mostly from liquid drops on ceramics or glass and then raised by 28% (the median by which the solid metals' calculated surface energies exceed their liquids' measured surface tensions), and were 0.76 J/m² too high on average, most of all on nitrides, SiC and diamond, and their differences were worse than predicting none (1.04 against 0.54 J/m²). The dipole is unchecked. Where two metals' barriers were calculated to differ by 0.65 eV or more, the measured difference was typically a third of that, so a ranking of metals is the calculation's, and may not hold in real contacts. The 25 electron barriers that were calculated at 0.6 eV or less, with 1.5 eV or more for holes, were 0.5 eV too low on average. About a fifth of the library was added after this comparison: most of its magnets, ordered alloys and semimetals, every crystal of over 24 atoms, and those with Pr, Nd or a noble gas. Eleven electron barriers with those metals, seven of them Cr's, were then 0.77 eV off, or 0.43 without Cr on BN, which was 2.2 eV too low. Three more were stopped unfinished.", "properties": {"electron barrier": {"bar": "missed, with an error in a change of substrate of 0.63 eV, against a bar of 0.40 and 1.31 for predicting no change", "least_change_taken_as_resolved": "0.65 eV"}, "hole barrier": {"bar": "missed, with an error in a change of substrate of 0.80 eV, against a bar of 0.40 and 1.71 for predicting no change", "least_change_taken_as_resolved": "0.8 eV"}}, "failed": {"a barrier's change between two metals on one substrate": "an error of 0.44 eV, against a bar of 0.40 and 0.38 for predicting no change", "work of separation": "an error in a change of 1.04 J/m², against a bar of 0.45 and 0.54 for predicting no change"}}, "known_limit": "Against measurements of liquid metals on crystals with a gap, this method's works of separation did worse than predicting no change. They are those of ideal, clean faces, and can be many times the measured ones, above all on diamond, SiC and nitrides. Our DFT code often warns that a k-mesh, which is shifted off Γ, lacks the crystal's symmetry. For 107 bulk crystals with that warning, the HSE06 gaps were within 0.1 eV of VASP's. Its effect on the slabs is untested.", "warnings": ["Nothing tests how far the two crystals would react in time, or whether this interface could be grown. Other faces, endings or oxygen contents can give very different values."], "caution": "Some of these results are doubtful; see the notes after them.", "substrate": {"formula": "InBO3", "space_group": "R-3c", "lattice_lengths_A": [4.84, 4.84, 15.442], "face": "(10-11)", "cells_in_the_ending": 2, "outer_planes_before_relaxing": "InO₂, B₂O₂ at 1.2 Å, In₂O₄ at 2.2 Å", "on_the_relaxed_bare_face": "each element's outermost atom lies at a depth of 0.0 Å for O, 0.4 Å for In and 1.0 Å for B", "hse06_gap_eV": 4.76, "r2scan_rvv10_gap_without_spin_orbit_coupling_eV": 3.6, "spin_orbit_coupling_included": true, "bare_ionisation_energy_eV": 8.01, "bare_electron_affinity_eV": 3.25}, "film": {"formula": "Nb2Se", "space_group": "C2/m", "lattice_lengths_A": [13.995, 3.426, 9.312], "face": "(100)", "cells_in_the_ending": 1, "outer_planes_before_relaxing": "Nb₂Se, Se at 0.9 Å, Nb at 2.0 Å, Nb₂ at 2.4 Å", "on_the_relaxed_bare_face": "each element's outermost atom lies at a depth of 0.0 Å for Se and 0.2 Å for Nb", "note": "The lattice lengths are the unstrained crystal's, and the bare levels the strained film's.", "bare_work_function_eV": 3.98}, "fit": "3 cells of Nb₂Se(100) on 4 of InBO₃(10-11), with [001] along [1-210], in 103.2 Å² and 252 atoms; the film is strained by +4.0% and +3.8% in the plane and −3.4% along its normal", "values": {"electron_barrier_eV": 0.54, "hole_barrier_eV": 4.22, "work_of_separation_J_per_m2": 1.31, "shortest_distance_across_A": 1.97, "interface_dipole_eV": 0.19}, "standard_errors": {}, "definitions": {"electron_barrier_eV": "The substrate's conduction edge less the Fermi level.", "hole_barrier_eV": "The Fermi level less the substrate's valence edge.", "work_of_separation_J_per_m2": "The energy to part the interface into two relaxed slabs, with the film still strained.", "shortest_distance_across_A": "The shortest distance between an atom of the substrate and one of the film.", "interface_dipole_eV": "How far joining raises the film's levels against the substrate's, from where a common vacuum level puts them."}, "search": ["the learned potential PET-MAD, with D3's dispersion, relaxed 32 placings, and has a work of separation of 1.59 J/m² for this one", "InBO₃(10-11) is made neutral by a partly filled outer plane, and ends, before relaxing and in 2 cells of its face, in InO₂, B₂O₂ at 1.2 Å, In₂O₄ at 2.2 Å", "Nb₂Se ends, before relaxing and in one cell of its face, in Nb₂Se, Se at 0.9 Å, Nb at 2.0 Å, Nb₂ at 2.4 Å"], "other_endings": [], "bonding": "shortest distance across 1.97 Å (Nb–O, the film's atom first); contacts within 1.17 times their covalent radii and 0.7 Å of both atoms' shortest: Nb–O 6.8 per nm² at 1.97–2.41 Å, Nb–In 2.9 per nm² at 2.74–2.84 Å", "structure": {"cell_A": [[9.679, 0.0, 0.0], [0.0, 10.667, 0.0], [0.0, 0.0, 44.8]], "symbols": "O O In B O B O O O In In O O B O B O O O In In O O B O B O O O In In O O B O B O O O In In O O B O B O O O In In O O B O B O O O In In O O B O B O O O In In O O B O B O O O In In O O B O B O In O O O O In B O B O O O In In O O B O B O O O In In O O B O B O O O In In O O B O B O O O In In O O B O B O O O In In O O B O B O O O In In O O B O B O O O In In O O B O B O O O In In O O B O B O In O O Se Nb Nb Se Nb Nb Nb Nb Se Nb Nb Se Se Nb Nb Se Nb Nb Nb Nb Se Nb Nb Se Se Nb Nb Se Nb Nb Nb Nb Se Nb Nb Se Se Nb Nb Se Nb Nb Nb Nb Se Nb Nb Se Se Nb Nb Se Nb Nb Nb Nb Se Nb Nb Se Se Nb Nb Se Nb Nb Nb Nb Se Nb Nb Se", "substrate_atoms": 180, "positions_from_the_learned_potential_A": [[3.03, 3.96, 6.69], [0.92, 1.25, 7.17], [4.8, 3.05, 7.16], [2.45, 4.6, 7.74], [1.05, 4.76, 7.71], [4.9, 0.3, 7.82], [3.63, 0.13, 7.45], [3.96, 2.39, 8.96], [1.67, 7.46, 8.7], [4.86, 6.3, 8.95], [2.38, 0.91, 8.88], [3.13, 5.03, 8.87], [0.65, 10.38, 8.94], [4.79, 2.64, 10.01], [1.32, 2.64, 9.85], [2.35, 7.86, 9.79], [3.74, 7.92, 9.77], [0.7, 5.42, 10.77], [3.13, 0.14, 10.75], [2.43, 4.18, 10.89], [4.83, 9.47, 10.82], [4.18, 2.99, 11.18], [1.72, 8.2, 10.99], [4.84, 5.76, 11.92], [3.47, 5.8, 11.87], [2.42, 0.43, 11.91], [1.05, 0.44, 11.87], [1.73, 3.34, 12.78], [4.15, 8.67, 12.78], [2.42, 7.37, 12.92], [4.84, 2.04, 12.92], [0.69, 6.08, 13.06], [3.11, 0.74, 13.06], [2.42, 3.65, 13.93], [3.8, 3.65, 13.93], [4.84, 8.98, 13.93], [1.38, 8.98, 13.93], [3.11, 6.55, 14.8], [0.69, 1.22, 14.8], [4.84, 5.26, 14.94], [2.42, 10.59, 14.94], [1.73, 3.96, 15.08], [4.15, 9.29, 15.08], [2.42, 6.86, 15.95], [1.04, 6.86, 15.95], [4.84, 1.53, 15.95], [3.46, 1.53, 15.95], [4.15, 4.43, 16.82], [1.73, 9.77, 16.82], [4.84, 8.47, 16.96], [2.42, 3.14, 16.96], [3.11, 7.18, 17.1], [0.69, 1.84, 17.1], [4.84, 4.75, 17.97], [1.38, 4.75, 17.97], [2.42, 10.08, 17.97], [3.8, 10.08, 17.97], [0.69, 7.65, 18.84], [3.11, 2.32, 18.84], [2.42, 6.35, 18.98], [4.84, 1.02, 18.98], [4.15, 5.06, 19.13], [1.73, 10.39, 19.13], [4.85, 7.96, 19.98], [3.47, 7.93, 20.05], [2.43, 2.63, 19.99], [1.04, 2.61, 20.03], [1.75, 5.45, 20.86], [4.21, 0.17, 20.91], [2.48, 9.62, 20.96], [4.82, 4.26, 20.97], [0.75, 8.32, 21.13], [3.1, 2.97, 21.14], [2.38, 5.81, 22.02], [3.76, 5.88, 22.11], [4.88, 0.49, 22.08], [1.43, 0.54, 21.99], [2.98, 8.82, 22.99], [0.59, 3.17, 23.22], [4.77, 7.58, 22.94], [2.58, 2.02, 23.01], [1.6, 6.11, 23.1], [4.32, 0.93, 23.2], [2.16, 9.2, 24.04], [1.25, 8.25, 24.56], [4.7, 3.8, 24.06], [3.34, 3.58, 24.17], [0.66, 4.93, 24.58], [2.08, 10.46, 24.54], [0.71, 1.93, 25.31], [7.87, 3.96, 6.69], [5.76, 1.25, 7.17], [9.64, 3.05, 7.16], [7.28, 4.6, 7.74], [5.89, 4.76, 7.71], [0.06, 0.3, 7.82], [8.47, 0.13, 7.45], [8.8, 2.39, 8.96], [6.51, 7.46, 8.7], [0.02, 6.3, 8.95], [7.22, 0.91, 8.88], [7.97, 5.03, 8.87], [5.49, 10.38, 8.94], [9.63, 2.64, 10.01], [6.16, 2.64, 9.85], [7.19, 7.86, 9.79], [8.58, 7.92, 9.77], [5.54, 5.42, 10.77], [7.97, 0.14, 10.75], [7.27, 4.18, 10.89], [9.67, 9.47, 10.82], [9.02, 2.99, 11.18], [6.56, 8.2, 10.99], [0.0, 5.76, 11.92], [8.31, 5.8, 11.87], [7.26, 0.43, 11.91], [5.89, 0.44, 11.87], [6.57, 3.34, 12.78], [8.99, 8.67, 12.78], [7.26, 7.37, 12.92], [9.68, 2.04, 12.92], [5.53, 6.08, 13.06], [7.95, 0.74, 13.06], [7.26, 3.65, 13.93], [8.64, 3.65, 13.93], [9.68, 8.98, 13.93], [6.22, 8.98, 13.93], [7.95, 6.55, 14.8], [5.53, 1.22, 14.8], [9.68, 5.26, 14.94], [7.26, 10.59, 14.94], [6.57, 3.96, 15.08], [8.99, 9.29, 15.08], [7.26, 6.86, 15.95], [5.88, 6.86, 15.95], [9.68, 1.53, 15.95], [8.3, 1.53, 15.95], [8.99, 4.43, 16.82], [6.57, 9.77, 16.82], [9.68, 8.47, 16.96], [7.26, 3.14, 16.96], [7.95, 7.18, 17.1], [5.53, 1.84, 17.1], [9.68, 4.75, 17.97], [6.22, 4.75, 17.97], [7.26, 10.08, 17.97], [8.64, 10.08, 17.97], [5.53, 7.65, 18.84], [7.95, 2.32, 18.84], [7.26, 6.35, 18.98], [9.68, 1.02, 18.98], [8.99, 5.06, 19.13], [6.57, 10.39, 19.13], [0.03, 7.96, 19.99], [8.34, 7.91, 20.07], [7.27, 2.61, 19.99], [5.9, 2.59, 20.06], [6.61, 5.49, 20.84], [9.01, 0.2, 20.95], [7.29, 9.55, 20.95], [9.67, 4.21, 20.97], [5.54, 8.3, 21.12], [7.96, 2.93, 21.17], [7.22, 5.83, 22.01], [8.61, 5.73, 22.17], [0.07, 0.6, 22.03], [6.28, 0.38, 22.08], [7.91, 8.66, 22.86], [5.41, 3.44, 22.87], [9.68, 7.53, 22.91], [7.04, 2.1, 22.93], [6.47, 6.19, 23.09], [9.12, 1.07, 23.18], [7.24, 8.82, 24.09], [5.91, 8.66, 24.26], [9.51, 2.22, 24.03], [8.23, 2.68, 24.6], [7.23, 5.28, 24.86], [8.07, 9.13, 25.13], [5.42, 4.33, 25.05], [8.0, 5.52, 38.11], [0.35, 3.75, 37.92], [2.6, 5.5, 37.62], [4.69, 3.72, 37.29], [7.13, 3.75, 36.22], [9.63, 5.55, 35.81], [2.34, 7.28, 35.56], [4.82, 5.5, 35.29], [7.28, 5.53, 34.29], [9.36, 3.82, 33.52], [2.07, 5.47, 33.46], [4.07, 7.27, 33.36], [7.6, 7.34, 31.29], [9.6, 5.58, 31.19], [2.3, 7.23, 31.15], [4.31, 5.5, 30.4], [6.8, 5.6, 29.46], [9.31, 3.74, 29.06], [1.96, 5.49, 28.85], [4.39, 7.27, 28.47], [6.88, 7.28, 27.46], [9.01, 5.61, 27.02], [1.53, 7.42, 26.54], [3.51, 5.56, 26.63], [8.0, 9.08, 38.11], [0.35, 7.3, 37.92], [2.6, 9.06, 37.62], [4.69, 7.28, 37.29], [7.13, 7.31, 36.22], [9.63, 9.1, 35.81], [2.34, 0.16, 35.56], [4.82, 9.05, 35.29], [7.28, 9.09, 34.29], [9.36, 7.37, 33.52], [2.07, 9.02, 33.46], [4.07, 0.15, 33.36], [7.6, 0.23, 31.29], [9.6, 9.14, 31.19], [2.3, 0.12, 31.15], [4.33, 9.04, 30.4], [6.87, 9.14, 29.39], [9.29, 7.37, 29.08], [1.97, 9.07, 28.8], [4.45, 0.15, 28.47], [6.91, 0.28, 27.41], [8.93, 9.15, 26.86], [1.6, 0.23, 26.46], [3.71, 9.05, 26.64], [8.0, 1.96, 38.11], [0.35, 0.19, 37.92], [2.6, 1.95, 37.62], [4.69, 0.17, 37.29], [7.13, 0.19, 36.22], [9.63, 1.99, 35.81], [2.34, 3.72, 35.56], [4.82, 1.94, 35.29], [7.28, 1.97, 34.29], [9.36, 0.26, 33.52], [2.07, 1.91, 33.46], [4.07, 3.71, 33.36], [7.6, 3.79, 31.29], [9.6, 2.03, 31.19], [2.3, 3.67, 31.15], [4.34, 1.94, 30.4], [6.82, 1.93, 29.45], [9.28, 0.27, 29.03], [2.02, 1.93, 28.8], [4.37, 3.72, 28.46], [6.93, 3.77, 27.56], [8.91, 2.1, 26.82], [1.78, 3.48, 26.64], [3.84, 1.87, 26.62]], "relaxed_positions_A": [[3.03, 3.96, 6.69], [0.92, 1.25, 7.17], [4.8, 3.05, 7.16], [2.45, 4.6, 7.74], [1.05, 4.76, 7.71], [4.9, 0.3, 7.82], [3.63, 0.13, 7.45], [3.96, 2.39, 8.96], [1.67, 7.46, 8.7], [4.86, 6.3, 8.95], [2.38, 0.91, 8.88], [3.13, 5.03, 8.87], [0.65, 10.38, 8.94], [4.79, 2.64, 10.01], [1.32, 2.64, 9.85], [2.35, 7.86, 9.79], [3.74, 7.92, 9.77], [0.7, 5.42, 10.77], [3.13, 0.14, 10.75], [2.43, 4.18, 10.89], [4.83, 9.47, 10.82], [4.18, 2.99, 11.18], [1.72, 8.2, 10.99], [4.84, 5.76, 11.92], [3.47, 5.8, 11.87], [2.42, 0.43, 11.91], [1.05, 0.44, 11.87], [1.73, 3.34, 12.78], [4.15, 8.67, 12.78], [2.42, 7.37, 12.92], [4.84, 2.04, 12.92], [0.69, 6.08, 13.06], [3.11, 0.74, 13.06], [2.42, 3.65, 13.93], [3.8, 3.65, 13.93], [4.84, 8.98, 13.93], [1.38, 8.98, 13.93], [3.11, 6.55, 14.8], [0.69, 1.22, 14.8], [4.84, 5.26, 14.94], [2.42, 10.59, 14.94], [1.73, 3.96, 15.08], [4.15, 9.29, 15.08], [2.42, 6.86, 15.95], [1.04, 6.86, 15.95], [4.84, 1.53, 15.95], [3.46, 1.53, 15.95], [4.15, 4.43, 16.82], [1.73, 9.77, 16.82], [4.84, 8.47, 16.96], [2.42, 3.14, 16.96], [3.11, 7.18, 17.1], [0.69, 1.84, 17.1], [4.84, 4.75, 17.97], [1.38, 4.75, 17.97], [2.42, 10.08, 17.97], [3.8, 10.08, 17.97], [0.69, 7.65, 18.84], [3.11, 2.32, 18.84], [2.42, 6.35, 18.98], [4.84, 1.02, 18.98], [4.15, 5.06, 19.13], [1.73, 10.39, 19.13], [4.84, 7.98, 19.98], [3.46, 7.96, 19.99], [2.42, 2.63, 20.01], [1.03, 2.63, 19.99], [1.76, 5.43, 20.82], [4.19, 0.18, 20.86], [2.46, 9.6, 20.97], [4.79, 4.25, 21.0], [0.72, 8.27, 21.16], [3.08, 2.94, 21.16], [2.39, 5.81, 21.99], [3.76, 5.92, 22.05], [4.9, 0.51, 22.01], [1.42, 0.57, 21.93], [3.09, 8.95, 22.93], [0.56, 3.21, 23.2], [4.79, 7.58, 22.95], [2.56, 1.94, 23.12], [1.62, 6.09, 23.08], [4.4, 1.0, 23.14], [2.26, 9.34, 23.98], [1.41, 8.36, 24.47], [4.66, 3.88, 24.03], [3.31, 3.59, 24.11], [0.68, 4.99, 24.63], [2.16, 10.61, 24.45], [0.68, 1.96, 25.29], [7.87, 3.96, 6.69], [5.76, 1.25, 7.17], [9.64, 3.05, 7.16], [7.28, 4.6, 7.74], [5.89, 4.76, 7.71], [0.06, 0.3, 7.82], [8.47, 0.13, 7.45], [8.8, 2.39, 8.96], [6.51, 7.46, 8.7], [0.02, 6.3, 8.95], [7.22, 0.91, 8.88], [7.97, 5.03, 8.87], [5.49, 10.38, 8.94], [9.63, 2.64, 10.01], [6.16, 2.64, 9.85], [7.19, 7.86, 9.79], [8.58, 7.92, 9.77], [5.54, 5.42, 10.77], [7.97, 0.14, 10.75], [7.27, 4.18, 10.89], [9.67, 9.47, 10.82], [9.02, 2.99, 11.18], [6.56, 8.2, 10.99], [0.0, 5.76, 11.92], [8.31, 5.8, 11.87], [7.26, 0.43, 11.91], [5.89, 0.44, 11.87], [6.57, 3.34, 12.78], [8.99, 8.67, 12.78], [7.26, 7.37, 12.92], [9.68, 2.04, 12.92], [5.53, 6.08, 13.06], [7.95, 0.74, 13.06], [7.26, 3.65, 13.93], [8.64, 3.65, 13.93], [9.68, 8.98, 13.93], [6.22, 8.98, 13.93], [7.95, 6.55, 14.8], [5.53, 1.22, 14.8], [9.68, 5.26, 14.94], [7.26, 10.59, 14.94], [6.57, 3.96, 15.08], [8.99, 9.29, 15.08], [7.26, 6.86, 15.95], [5.88, 6.86, 15.95], [9.68, 1.53, 15.95], [8.3, 1.53, 15.95], [8.99, 4.43, 16.82], [6.57, 9.77, 16.82], [9.68, 8.47, 16.96], [7.26, 3.14, 16.96], [7.95, 7.18, 17.1], [5.53, 1.84, 17.1], [9.68, 4.75, 17.97], [6.22, 4.75, 17.97], [7.26, 10.08, 17.97], [8.64, 10.08, 17.97], [5.53, 7.65, 18.84], [7.95, 2.32, 18.84], [7.26, 6.35, 18.98], [9.68, 1.02, 18.98], [8.99, 5.06, 19.13], [6.57, 10.39, 19.13], [0.03, 7.95, 20.01], [8.33, 7.92, 20.02], [7.25, 2.63, 20.0], [5.88, 2.62, 20.01], [6.57, 5.49, 20.8], [9.01, 0.21, 20.91], [7.31, 9.53, 20.98], [9.68, 4.18, 21.06], [5.52, 8.31, 21.11], [7.92, 2.93, 21.17], [7.22, 5.83, 21.96], [8.6, 5.75, 22.08], [0.06, 0.62, 22.0], [6.3, 0.42, 21.97], [7.93, 8.69, 22.85], [5.43, 3.5, 22.88], [9.66, 7.52, 23.06], [6.98, 2.09, 22.97], [6.48, 6.22, 23.03], [9.11, 1.09, 23.14], [7.25, 8.88, 24.09], [5.92, 8.7, 24.23], [9.48, 2.25, 24.02], [8.19, 2.69, 24.57], [7.2, 5.34, 24.85], [8.08, 9.21, 25.11], [5.32, 4.53, 24.99], [7.93, 5.6, 38.08], [0.28, 3.83, 37.89], [2.53, 5.59, 37.6], [4.61, 3.81, 37.27], [7.06, 3.84, 36.2], [9.56, 5.63, 35.79], [2.27, 7.36, 35.54], [4.75, 5.58, 35.27], [7.21, 5.61, 34.27], [9.29, 3.9, 33.49], [2.0, 5.55, 33.44], [4.0, 7.35, 33.34], [7.53, 7.43, 31.27], [9.53, 5.67, 31.17], [2.23, 7.32, 31.13], [4.24, 5.59, 30.39], [6.74, 5.65, 29.42], [9.27, 3.84, 29.02], [1.87, 5.58, 28.85], [4.34, 7.33, 28.44], [6.85, 7.38, 27.44], [8.94, 5.72, 26.98], [1.48, 7.66, 26.49], [3.41, 5.62, 26.65], [7.93, 9.16, 38.08], [0.28, 7.39, 37.89], [2.53, 9.14, 37.6], [4.61, 7.36, 37.27], [7.06, 7.39, 36.2], [9.56, 9.19, 35.79], [2.27, 0.25, 35.54], [4.75, 9.14, 35.27], [7.21, 9.17, 34.27], [9.29, 7.46, 33.49], [2.0, 9.11, 33.44], [4.0, 0.24, 33.34], [7.53, 0.32, 31.27], [9.53, 9.22, 31.17], [2.23, 0.2, 31.13], [4.27, 9.11, 30.38], [6.8, 9.23, 29.37], [9.25, 7.45, 29.06], [1.93, 9.17, 28.81], [4.46, 0.25, 28.47], [6.92, 0.38, 27.4], [8.97, 9.17, 26.86], [1.66, 0.29, 26.47], [3.71, 9.16, 26.64], [7.93, 2.05, 38.08], [0.28, 0.28, 37.89], [2.53, 2.03, 37.6], [4.61, 0.25, 37.27], [7.06, 0.28, 36.2], [9.56, 2.08, 35.79], [2.27, 3.8, 35.54], [4.75, 2.03, 35.27], [7.21, 2.06, 34.27], [9.29, 0.35, 33.49], [2.0, 2.0, 33.44], [4.0, 3.79, 33.34], [7.53, 3.87, 31.27], [9.53, 2.11, 31.17], [2.23, 3.76, 31.13], [4.27, 2.05, 30.39], [6.77, 2.04, 29.44], [9.25, 0.34, 29.01], [1.95, 2.01, 28.81], [4.39, 3.82, 28.44], [6.91, 3.84, 27.51], [8.9, 2.21, 26.82], [1.77, 3.48, 26.64], [3.87, 1.95, 26.6]], "largest_force_eV_per_A": 0.048}, "notes_on_the_results": {"warnings": ["InBO₃'s bare levels, and so the dipole, are those of its partly filled plane, and may be far from a real surface's. So may the line-up, where the crystals hardly bond.", "The joined cell has rearranged, moving an atom of O in InBO₃ by 2.1 Å, and another search could end elsewhere.", "Alone, the slab of InBO₃ has rearranged, moving an atom of O by 2.3 Å. Its bare levels are that slab's, and the work is measured against it."]}, "run_times": ["structure search with the learned potential PET-MAD and D3 (252 atoms): 1,046 s on 16 vCPUs (AMD EPYC).", "r²SCAN+rVV10 potentials and edges of a bulk crystal in our DFT code (10 atoms): 7 s on 16 vCPUs (Intel Xeon).", "HSE06 band edges of a bulk crystal in our DFT code (10 atoms): 9 s on 16 vCPUs (Intel Xeon).", "r²SCAN+rVV10 relaxation of a slab in our DFT code, 3 runs (72 to 252 atoms): 105 to 1,178 s each on 16 vCPUs (AMD EPYC).", "r²SCAN+rVV10 single point of a slab in our DFT code (252 atoms): 500 s on 60 vCPUs (Intel Xeon).", "r²SCAN+rVV10 single point of a slab in our DFT code, 2 runs (72 to 180 atoms): 125 to 186 s each on 16 vCPUs (AMD EPYC, Intel Xeon)."]}